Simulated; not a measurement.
{"title": "Ordered monolayers of R–PO(OH)₂ (R = 1H,1H,2H,2H-perfluorodecyl) on bare β-Ga₂O₃(010)", "method": "Plane-wave PAW DFT in VASP 6.6.1, at 0 K with no vibrations. rev-vdW-DF2 relaxed the structures, and r²SCAN+rVV10, optB88-vdW and BEEF-vdW are single points on those. The three vdW-DFs use VASP's recommended PAW datasets at 500 eV, and r²SCAN+rVV10 harder ones at 600 eV. The single points have real-space projectors, a dipole correction and on a metal a finer mesh of k-points than the relaxations. Smearing is Gaussian, of 0.15 eV on a metal and otherwise 0.03, and energies are extrapolated to none. At each density, rigid molecules with extended chains were packed from random starts, the learned potential PET-MAD-S with D3 relaxed and varied the best of those, and DFT relaxed the lowest few. The free molecule is the lowest of up to four conformers, with its chain extended. A second search on the potential began from the lowest arrangements of the heads and their protons that it had found with ethyl tails.", "known_errors": "This kind of calculation missed our marks against measured monolayers, each of which was compared at its measured density, or else at the one with the lowest energy per molecule. For 33 layers the change of work function was off by 0.5 to 0.6 eV (69 to 87%, by the functional), mostly too negative, which is about as poor as guessing one value. Only 8 of those were measured from a clean face, and there rev-vdW-DF2 was off by 0.4 eV (56%). The tilts of 22 were off by 23° (109%), mostly too large. The thicknesses of 13 were off by 18%, and the densities of 18 by 19%, both mostly too small. The energies are unchecked. A second, harder search of 55 random layers found a packing over 0.1 eV lower for 3 of them, by up to 0.3 eV (16%). It moved their changes of work function, which depend strongly on the packing, by about 0.14 eV (12%) on average, and by up to 1.6 eV. Finer k-points moved 16 layers' energies by at most 0.02 eV (0.3% on average). The layer is a perfect crystal with at most three molecules in its cell, on a flat face. So small a cell can space the heads unevenly, which overstates a layer's crowding. A real layer has disordered chains, domains and pinholes, and may rebuild the face, as thiolates do on Cu, Ag and Au by binding adatoms. The search started from the stated form of the head, with acidic protons free to move, so another form may be lower. No barrier to forming the layer, or to its falling apart, was calculated. The energies leave out the entropy that a gas loses on binding, and any solvent, so they don't by themselves say which density forms. ", "face": {"name": "bare β-Ga₂O₃(010)", "made": "The slab was cut from the bulk crystal, with 6 planes, of which the lowest 2 are held. Its back is bare and relaxed. It keeps the lattice constants of r²SCAN+rVV10, and was relaxed again in each layer's own cell.", "known_error": "The values are for the face as it was prepared, unless a doubt says otherwise. "}, "molecule": {"formula": "C₁₀H₆F₁₇O₃P", "smiles": "OP(=O)(O)CCC(F)(F)C(F)(F)C(F)(F)C(F)(F)C(F)(F)C(F)(F)C(F)(F)C(F)(F)F", "R": "1H,1H,2H,2H-perfluorodecyl"}, "equation": "R–PO(OH)₂ → RPO₃H* + H*", "notation": "* marks what is on the face, and a negative energy is downhill from the clean face and the gas. The H* is on one of the face's anions. A tilt is from the face's normal, and the thickness runs from the clean face's highest atom to each molecule's highest, both other than H, and is averaged over the cell's molecules. The change of work function is that of the vacuum level over the face, against that under the slab. It leaves out band bending.", "layers": [{"molecules_per_nm²": 2.91, "area_per_molecule_Å²": 34.4, "molecules_in_the_cell": 2, "k_points": "2×3", "energy_of_the_equation_per_molecule_eV": {"rev-vdW-DF2": -4.38, "r²SCAN+rVV10": -5.03, "optB88-vdW": -5.0}, "energy_per_area_in_rev-vdW-DF2_eV_per_nm²": -12.8, "tilt_of_each_tail_degrees": [42, 41], "thickness_Å": 12.8, "gauche_bonds_within_the_cell's_tails": 0, "each_molecule's_bonds_to_the_face_Å": ["O–Ga 1.90, O–Ga 1.99, O–Ga 2.18", "O–Ga 1.93, O–Ga 2.00"], "packings_relaxed_with_the_potential": 441, "DFT's_other_packings_above_it_eV_per_molecule": [0.11, 0.2], "notes_on_the_results": {"doubts": ["Protons moved as it relaxed. In each cell the molecules have given 4 to the face, where by the equation they give 2. The values are of the relaxed structure.", "One of the face's O has moved by 3.8 Å under the layer, and the values include that change of the face."]}}, {"molecules_per_nm²": 1.46, "area_per_molecule_Å²": 68.7, "molecules_in_the_cell": 1, "k_points": "2×3", "energy_of_the_equation_per_molecule_eV": {"rev-vdW-DF2": -4.86, "r²SCAN+rVV10": -5.48, "optB88-vdW": -5.47}, "energy_per_area_in_rev-vdW-DF2_eV_per_nm²": -7.1, "tilt_of_each_tail_degrees": [75], "thickness_Å": 8.3, "gauche_bonds_within_the_cell's_tails": 1, "each_molecule's_bonds_to_the_face_Å": ["O–Ga 1.84, O–Ga 1.88"], "packings_relaxed_with_the_potential": 239, "DFT's_other_packings_above_it_eV_per_molecule": [0.02, 0.08], "notes_on_the_results": {"doubts": ["Protons moved as it relaxed. In each cell the molecules have given 2 to the face, where by the equation they give 1. The values are of the relaxed structure."]}}], "between_the_densities": {"molecules_per_nm²_with_the_lowest_energy_per_molecule": {"rev-vdW-DF2": 1.46, "r²SCAN+rVV10": 1.46, "optB88-vdW": 1.46, "BEEF-vdW": 1.46}, "one_density_is_within_0.05_eV_of_the_lowest_in_every_method": true, "note": "An added molecule's energy is a small difference between two layers, which magnifies their errors several times."}, "structure_of_one_layer": {"molecules_per_nm²": 2.91, "cell_Å": [[2.884, 11.854, 0.0], [-5.797, 0.0, 0.0], [0.0, 0.0, 42.0]], "atoms_Å": ["Ga -2.88 7.38 1.37 held", "Ga -0.05 4.48 1.37 held", "Ga 1.46 10.06 1.40 held", "Ga -4.38 1.80 1.40 held", "O -1.26 7.88 1.00 held", "O -1.66 3.98 1.00 held", "O 1.37 8.22 1.04 held", "O -4.30 3.64 1.04 held", "O -4.34 0.07 1.01 held", "O 1.42 11.79 1.01 held", "Ga -1.46 0.98 2.49 held", "Ga -1.47 10.88 2.49 held", "Ga -2.79 4.06 2.47 held", "Ga -0.13 7.80 2.47 held", "O 0.07 2.01 2.72 held", "O -2.99 9.85 2.72 held", "O -2.98 2.07 2.68 held", "O 0.05 9.79 2.68 held", "O 0.10 5.85 2.57 held", "O -3.03 6.01 2.57 held", "Ga -2.94 6.96 4.19", "Ga 0.01 4.91 4.21", "Ga 1.52 9.97 4.24", "Ga -4.48 1.90 4.27", "O -1.30 7.80 4.11", "O -1.62 4.07 4.10", "O 1.29 7.98 4.13", "O -4.23 3.88 4.16", "O -4.33 -0.02 4.13", "O -1.49 0.04 4.18", "Ga -1.46 1.02 5.79", "Ga -1.51 10.79 5.66", "Ga -2.78 4.04 5.64", "Ga -0.14 7.81 5.67", "O 0.13 1.95 5.79", "O -3.10 9.89 5.79", "O -3.03 2.07 5.70", "O 0.08 9.80 5.66", "O 0.07 5.91 5.75", "O -2.99 5.95 5.72", "Ga -2.93 7.01 7.24", "Ga 0.02 4.94 7.33", "Ga 1.37 10.00 7.22", "Ga -4.40 1.86 7.29", "O -1.33 7.88 7.23", "O -1.58 4.07 7.19", "O 1.30 8.00 7.22", "O -4.28 3.87 7.30", "O -1.37 11.79 7.19", "O -1.47 0.04 7.41", "Ga -1.59 1.02 9.12", "Ga -1.24 11.02 8.85", "Ga -2.77 4.00 8.68", "Ga -0.12 7.93 8.81", "O 0.28 1.41 8.89", "O -0.12 11.83 10.14", "O -2.97 2.15 8.60", "O 0.11 9.78 8.63", "O -0.03 6.01 8.90", "O -3.08 5.88 8.72", "O -4.09 7.95 9.99", "P -2.88 8.85 10.29", "O -1.53 8.11 10.21", "O -2.84 10.09 9.28", "C -3.09 9.50 11.96", "C -2.17 10.68 12.28", "C -2.08 10.92 13.77", "F -1.51 9.82 14.38", "F -3.34 11.08 14.31", "C -1.24 12.16 14.17", "F 0.07 11.89 13.87", "F -1.62 13.22 13.38", "C -1.39 12.59 15.68", "F -1.58 11.48 16.44", "F -2.49 13.40 15.77", "C -0.15 13.37 16.24", "F 0.87 12.47 16.40", "F 0.21 14.31 15.32", "C -0.40 14.07 17.62", "F -1.29 15.09 17.45", "F -0.94 13.14 18.47", "C 0.90 14.66 18.28", "F 1.56 15.40 17.34", "F 1.70 13.64 18.69", "C 0.61 15.59 19.51", "F 0.09 16.76 19.07", "F -0.29 14.98 20.34", "C 1.87 15.93 20.38", "F 2.33 14.84 21.03", "F 2.86 16.43 19.60", "F 1.52 16.87 21.29", "H -0.46 12.59 10.66", "H -2.90 8.65 12.64", "H -4.15 9.78 12.07", "H -2.55 11.60 11.80", "H -1.14 10.50 11.93", "O 0.70 3.31 10.60", "P -0.76 3.26 11.05", "O -1.62 4.28 10.20", "O -1.38 1.84 10.94", "C -0.91 3.80 12.76", "C -0.17 5.13 12.99", "C -0.06 5.41 14.47", "F 0.58 4.36 15.10", "F -1.32 5.52 15.03", "C 0.72 6.70 14.84", "F 2.04 6.48 14.55", "F 0.29 7.72 14.03", "C 0.55 7.15 16.34", "F 0.33 6.05 17.12", "F -0.53 7.97 16.41", "C 1.79 7.90 16.93", "F 2.78 6.99 17.13", "F 2.20 8.83 16.01", "C 1.48 8.65 18.28", "F 0.83 9.81 17.98", "F 0.67 7.87 19.06", "C 2.78 8.98 19.10", "F 3.70 9.52 18.24", "F 3.28 7.82 19.61", "C 2.57 9.98 20.29", "F 2.16 11.19 19.80", "F 1.62 9.47 21.12", "C 3.85 10.26 21.15", "F 4.31 9.14 21.73", "F 4.83 10.79 20.38", "F 3.52 11.15 22.11", "H -0.65 5.56 9.56", "H -0.49 3.01 13.39", "H -1.99 3.89 13.00", "H -0.68 5.97 12.50", "H 0.86 5.07 12.58", "H 0.58 2.09 9.60", "H 2.27 6.37 9.47"]}, "run_times": ["rev-vdW-DF2 relaxation of a molecule in VASP, with the learned potential PET-MAD-S choosing the steps, 3 runs (37 atoms): 749 to 2,086 s each on 32 vCPUs (AMD EPYC).", "single points of a molecule in VASP, in rev-vdW-DF2, optB88-vdW, BEEF-vdW (37 atoms): 1,159 s on 32 vCPUs (AMD EPYC).", "single points of a molecule in VASP, in r²SCAN+rVV10 (37 atoms): 684 s on 32 vCPUs (AMD EPYC).", "search over packings with the learned potential PET-MAD-S and D3, 11 runs (86 to 134 atoms): 675 to 1,805 s each on 32 vCPUs (AMD EPYC, Intel Xeon).", "rev-vdW-DF2 relaxation in VASP, with the learned potential PET-MAD-S choosing the steps, 9 runs (60 to 134 atoms): 527 to 4,676 s each on 32 vCPUs (AMD EPYC).", "single points in VASP, in rev-vdW-DF2, optB88-vdW, BEEF-vdW, 3 runs (60 to 134 atoms): 964 to 1,753 s each on 32 vCPUs (AMD EPYC).", "single points in VASP, in r²SCAN+rVV10, 3 runs (60 to 134 atoms): 4,614 to 7,351 s each on 32 vCPUs (AMD EPYC, Intel Xeon).", "single points in VASP, in rev-vdW-DF2, with spin, 2 runs (97 to 134 atoms): 1,263 to 2,751 s each on 32 vCPUs (AMD EPYC, Intel Xeon).", "search over packings with the learned potential PET-MAD-S and D3, 10 runs (73 to 97 atoms): 334 to 627 s each on 16 vCPUs (AMD EPYC, Intel Xeon)."]}